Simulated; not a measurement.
{"formula": "SiAsSe", "space_group": "Pnna", "property": "infrared spectrum", "method": {"name": "r²SCAN+rVV10, from the harmonic vibrations at Γ and the Born charges, with the response to a field in r²SCAN", "program": "dft", "known_error": "In our tests of r²SCAN on 200 measured infrared and Raman lines of 41 crystals, half of the frequencies were within 1.6% and nine in ten within 7%, soft ones worst, but no intensity was compared with a measurement."}, "notes": ["By symmetry, the optical modes are 8Ag + 9B1g + 10B2g + 9B3g, seen in Raman spectra alone; 8B1u + 9B2u + 8B3u, seen in infrared spectra alone; and 8Au, seen in neither.", "Only a few kinds of bond are examined in naming a mode's motion, so it may also stretch others.", "The lines are at their harmonic, transverse frequencies. Stability away from Γ wasn't calculated. Intensities are areas, averaged over directions and for a mole of the formula as it's written. A relative one has the largest as 100, and is null where symmetry forbids the line. Brackets give the direction of the field that is absorbed. Only the main shares of the kinetic energy are given.", "The remaining notes are on the crystal's structure and ground state.", "The gap in r²SCAN+rVV10 is typically 20 to 30% too narrow, by our tests."], "caution": "Some of these results are doubtful; see the notes after them.", "structure": {"cell": {"a": 4.948, "b": 9.898, "c": 12.035}, "sites": [["Si", "4c", 0.25, 0, 0.2348], ["Si", "4d", 0.702, 0.25, 0.25], ["As", "8e", 0.0729, 0.5889, 0.8642], ["Se", "8e", 0.0638, 0.6531, 0.3846]], "relaxed_in": "r²SCAN+rVV10", "starting_structure": "a guess, made by putting other elements into another crystal's structure, and relaxing or resizing it with learned potentials"}, "values": {"infrared_active_lines": 25, "strongest_line_cm-1": 363, "its_intensity_km_per_mol": 186, "total_intensity_km_per_mol": 565, "highest_polar_longitudinal_frequency_cm-1": 495, "lines": [{"frequency_cm-1": 28, "symmetry": "B2g", "relative_intensity": null, "raman_active": true, "kinetic_energy": "Se 54%, As 31%, Si 15%"}, {"frequency_cm-1": 34, "symmetry": "B3g", "relative_intensity": null, "raman_active": true, "kinetic_energy": "As 44%, Se 40%, Si 16%"}, {"frequency_cm-1": 47, "symmetry": "B1g", "relative_intensity": null, "raman_active": true, "kinetic_energy": "As 42%, Se 42%, Si 15%"}, {"frequency_cm-1": 49, "symmetry": "B2u (∥ b)", "relative_intensity": 2, "raman_active": false, "kinetic_energy": "Se 58%, As 36%"}, {"frequency_cm-1": 51, "symmetry": "B2g", "relative_intensity": null, "raman_active": true, "kinetic_energy": "Se 47%, As 45%"}, {"frequency_cm-1": 64, "symmetry": "Ag", "relative_intensity": null, "raman_active": true, "kinetic_energy": "Se 44%, As 42%"}, {"frequency_cm-1": 65, "symmetry": "Au", "relative_intensity": null, "raman_active": false, "kinetic_energy": "Se 43%, As 43%"}, {"frequency_cm-1": 72, "symmetry": "B1g", "relative_intensity": null, "raman_active": true, "kinetic_energy": "Se 96%"}, {"frequency_cm-1": 74, "symmetry": "B1u (∥ c)", "relative_intensity": 0, "raman_active": false, "kinetic_energy": "Se 94%"}, {"frequency_cm-1": 79, "symmetry": "B2u (∥ b)", "relative_intensity": 1, "raman_active": false, "kinetic_energy": "Se 73%"}, {"frequency_cm-1": 89, "symmetry": "B2g", "relative_intensity": null, "raman_active": true, "kinetic_energy": "Se 73%, As 16%"}, {"frequency_cm-1": 91, "symmetry": "Ag", "relative_intensity": null, "raman_active": true, "kinetic_energy": "Se 89%"}, {"frequency_cm-1": 94, "symmetry": "B3u (∥ a)", "relative_intensity": 5, "raman_active": false, "kinetic_energy": "Se 85%"}, {"frequency_cm-1": 96, "symmetry": "B3g", "relative_intensity": null, "raman_active": true, "kinetic_energy": "Se 83%"}, {"frequency_cm-1": 98, "symmetry": "Au", "relative_intensity": null, "raman_active": false, "kinetic_energy": "Se 89%"}, {"frequency_cm-1": 105, "symmetry": "B2u (∥ b)", "relative_intensity": 0, "raman_active": false, "kinetic_energy": "As 72%, Se 18%"}, {"frequency_cm-1": 108, "symmetry": "B2g", "relative_intensity": null, "raman_active": true, "kinetic_energy": "As 69%, Se 20%"}, {"frequency_cm-1": 118, "symmetry": "B1g", "relative_intensity": null, "raman_active": true, "kinetic_energy": "Se 56%, As 23%, Si 22%"}, {"frequency_cm-1": 118, "symmetry": "B1u (∥ c)", "relative_intensity": 0, "raman_active": false, "kinetic_energy": "Se 55%, As 24%, Si 22%"}, {"frequency_cm-1": 119, "symmetry": "B3u (∥ a)", "relative_intensity": 0, "raman_active": false, "kinetic_energy": "As 79%"}, {"frequency_cm-1": 120, "symmetry": "B3g", "relative_intensity": null, "raman_active": true, "kinetic_energy": "As 76%, Se 17%"}, {"frequency_cm-1": 136, "symmetry": "B3g", "relative_intensity": null, "raman_active": true, "kinetic_energy": "As 46%, Se 39%, Si 15%"}, {"frequency_cm-1": 138, "symmetry": "B3u (∥ a)", "relative_intensity": 4, "raman_active": false, "kinetic_energy": "As 47%, Se 37%, Si 16%"}, {"frequency_cm-1": 143, "symmetry": "Au", "relative_intensity": null, "raman_active": false, "kinetic_energy": "Se 47%, As 35%, Si 17%"}, {"frequency_cm-1": 145, "symmetry": "Ag", "relative_intensity": null, "raman_active": true, "kinetic_energy": "Se 49%, As 35%, Si 16%"}, {"frequency_cm-1": 152, "symmetry": "B2u (∥ b)", "relative_intensity": 2, "raman_active": false, "kinetic_energy": "Se 49%, As 40%"}, {"frequency_cm-1": 152, "symmetry": "B2g", "relative_intensity": null, "raman_active": true, "kinetic_energy": "Se 53%, As 35%"}, {"frequency_cm-1": 158, "symmetry": "B1u (∥ c)", "relative_intensity": 0, "raman_active": false, "kinetic_energy": "As 55%, Se 30%, Si 15%"}, {"frequency_cm-1": 162, "symmetry": "B3u (∥ a)", "relative_intensity": 0, "raman_active": false, "kinetic_energy": "As 56%, Se 36%"}, {"frequency_cm-1": 164, "symmetry": "B1g", "relative_intensity": null, "raman_active": true, "kinetic_energy": "As 56%, Se 29%"}, {"frequency_cm-1": 165, "symmetry": "B3g", "relative_intensity": null, "raman_active": true, "kinetic_energy": "As 53%, Se 40%"}, {"frequency_cm-1": 167, "symmetry": "B2g", "relative_intensity": null, "raman_active": true, "kinetic_energy": "As 71%, Se 19%"}, {"frequency_cm-1": 171, "symmetry": "B2u (∥ b)", "relative_intensity": 0, "raman_active": false, "kinetic_energy": "As 64%, Se 26%"}, {"frequency_cm-1": 198, "symmetry": "B1g", "relative_intensity": null, "raman_active": true, "kinetic_energy": "As 57%, Se 42%"}, {"frequency_cm-1": 198, "symmetry": "B1u (∥ c)", "relative_intensity": 0, "raman_active": false, "kinetic_energy": "As 57%, Se 42%"}, {"frequency_cm-1": 199, "symmetry": "B3g", "relative_intensity": null, "raman_active": true, "kinetic_energy": "Se 54%, As 45%"}, {"frequency_cm-1": 200, "symmetry": "B3u (∥ a)", "relative_intensity": 0, "raman_active": false, "kinetic_energy": "Se 58%, As 41%"}, {"frequency_cm-1": 204, "symmetry": "Au", "relative_intensity": null, "raman_active": false, "kinetic_energy": "As 53%, Se 46%"}, {"frequency_cm-1": 207, "symmetry": "Ag", "relative_intensity": null, "raman_active": true, "kinetic_energy": "As 54%, Se 44%"}, {"frequency_cm-1": 224, "symmetry": "Au", "relative_intensity": null, "raman_active": false, "kinetic_energy": "As 66%, Se 34%"}, {"frequency_cm-1": 224, "symmetry": "Ag", "relative_intensity": null, "raman_active": true, "kinetic_energy": "As 64%, Se 35%"}, {"frequency_cm-1": 227, "symmetry": "B1g", "relative_intensity": null, "raman_active": true, "kinetic_energy": "As 94%"}, {"frequency_cm-1": 227, "symmetry": "B1u (∥ c)", "relative_intensity": 0, "raman_active": false, "kinetic_energy": "As 94%"}, {"frequency_cm-1": 232, "symmetry": "Ag", "relative_intensity": null, "raman_active": true, "kinetic_energy": "As 82%, Se 18%"}, {"frequency_cm-1": 232, "symmetry": "Au", "relative_intensity": null, "raman_active": false, "kinetic_energy": "As 81%, Se 19%"}, {"frequency_cm-1": 345, "symmetry": "B2g", "relative_intensity": null, "raman_active": true, "kinetic_energy": "Si 81%, As 18%", "motion": "stretches Si–As"}, {"frequency_cm-1": 345, "symmetry": "B2u (∥ b)", "relative_intensity": 29, "raman_active": false, "kinetic_energy": "Si 80%, As 17%", "motion": "stretches Si–As"}, {"frequency_cm-1": 348, "symmetry": "B3u (∥ a)", "relative_intensity": 92, "raman_active": false, "kinetic_energy": "Si 79%, As 20%", "motion": "stretches Si–As"}, {"frequency_cm-1": 349, "symmetry": "B3g", "relative_intensity": null, "raman_active": true, "kinetic_energy": "Si 79%, As 20%", "motion": "stretches Si–As"}, {"frequency_cm-1": 363, "symmetry": "B2g", "relative_intensity": null, "raman_active": true, "kinetic_energy": "Si 80%, Se 16%", "motion": "stretches Si–Se"}, {"frequency_cm-1": 363, "symmetry": "B2u (∥ b)", "relative_intensity": 100, "raman_active": false, "kinetic_energy": "Si 82%", "motion": "stretches Si–Se"}, {"frequency_cm-1": 366, "symmetry": "B3u (∥ a)", "relative_intensity": 35, "raman_active": false, "kinetic_energy": "Si 82%", "motion": "stretches Si–Se"}, {"frequency_cm-1": 368, "symmetry": "B3g", "relative_intensity": null, "raman_active": true, "kinetic_energy": "Si 81%", "motion": "stretches Si–Se"}, {"frequency_cm-1": 385, "symmetry": "B1u (∥ c)", "relative_intensity": 1, "raman_active": false, "kinetic_energy": "Si 84%", "motion": "stretches Si–Se"}, {"frequency_cm-1": 386, "symmetry": "Au", "relative_intensity": null, "raman_active": false, "kinetic_energy": "Si 80%", "motion": "stretches Si–Se and Si–As"}, {"frequency_cm-1": 388, "symmetry": "Ag", "relative_intensity": null, "raman_active": true, "kinetic_energy": "Si 80%", "motion": "stretches Si–Se and Si–As"}, {"frequency_cm-1": 393, "symmetry": "B1g", "relative_intensity": null, "raman_active": true, "kinetic_energy": "Si 85%", "motion": "stretches Si–Se"}, {"frequency_cm-1": 400, "symmetry": "B2g", "relative_intensity": null, "raman_active": true, "kinetic_energy": "Si 86%", "motion": "stretches Si–As"}, {"frequency_cm-1": 400, "symmetry": "B1g", "relative_intensity": null, "raman_active": true, "kinetic_energy": "Si 78%, As 16%", "motion": "stretches Si–As"}, {"frequency_cm-1": 400, "symmetry": "B1u (∥ c)", "relative_intensity": 0, "raman_active": false, "kinetic_energy": "Si 78%, As 16%", "motion": "stretches Si–As"}, {"frequency_cm-1": 401, "symmetry": "B2u (∥ b)", "relative_intensity": 1, "raman_active": false, "kinetic_energy": "Si 86%", "motion": "stretches Si–As"}, {"frequency_cm-1": 425, "symmetry": "Au", "relative_intensity": null, "raman_active": false, "kinetic_energy": "Si 83%", "motion": "stretches Si–Se and Si–As"}, {"frequency_cm-1": 426, "symmetry": "Ag", "relative_intensity": null, "raman_active": true, "kinetic_energy": "Si 83%", "motion": "stretches Si–Se and Si–As"}, {"frequency_cm-1": 429, "symmetry": "B3g", "relative_intensity": null, "raman_active": true, "kinetic_energy": "Si 87%", "motion": "stretches Si–Se"}, {"frequency_cm-1": 431, "symmetry": "B3u (∥ a)", "relative_intensity": 2, "raman_active": false, "kinetic_energy": "Si 87%", "motion": "stretches Si–Se"}, {"frequency_cm-1": 443, "symmetry": "B2g", "relative_intensity": null, "raman_active": true, "kinetic_energy": "Si 85%", "motion": "stretches Si–Se"}, {"frequency_cm-1": 448, "symmetry": "B2u (∥ b)", "relative_intensity": 14, "raman_active": false, "kinetic_energy": "Si 86%", "motion": "stretches Si–Se"}, {"frequency_cm-1": 492, "symmetry": "B1u (∥ c)", "relative_intensity": 12, "raman_active": false, "kinetic_energy": "Si 84%", "motion": "stretches Si–Se and Si–As"}, {"frequency_cm-1": 495, "symmetry": "B1g", "relative_intensity": null, "raman_active": true, "kinetic_energy": "Si 84%", "motion": "stretches Si–Se and Si–As"}]}, "ground_state": {"method": "r²SCAN+rVV10", "program": "dft", "energy_above_hull_meV_per_atom": 0, "magnetic_order": "none"}, "notes_on_the_results": {"notes": ["The second strongest line, at 348 cm⁻¹, is 92% as strong as the strongest, so a small error could make them change places.", "The Born charges, as means over directions and each element's atoms, are 1.88 for Si, −0.45 for As and −1.43 for Se. A line's dipole needn't follow from the mean Born charges, since their principal values run from 0.72 to 3.00 for Si, from −1.20 to 0.13 for As and from −2.13 to −0.71 for Se."]}, "run_times": {"this_property": ["r²SCAN+rVV10 finite-difference Γ-point phonons with their ground state (24 atoms, 36 k-points): 3.6 min on 16 vCPUs (AMD EPYC).", "r²SCAN DFPT permittivity and Born charges with their ground state (24 atoms, 36 k-points, further k-points of its own for the field's response): 1.8 min on 16 vCPUs (AMD EPYC).", "Together these used 87 vCPU-minutes."]}}